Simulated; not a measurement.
{"formula": "Y2VRu3", "space_group": "P6_3/mmc", "property": "orbital make-up of the electronic states", "method": {"name": "r²SCAN, with Löwdin's projections of the states", "program": "our DFT code", "known_error": "In our tests on 61 crystals, our DFT code and VASP agreed within 0.05 eV on a centre and 1 point on a share nine times in ten, but another choice of orbitals often changes a share by 10 to 60% of itself, and typically moves a centre by 0.1 eV, or by 0.3 for an early metal's d and 0.7 for a metal's p."}, "notes": ["Our DFT code projects the states on free atoms' orbitals, made orthogonal by Löwdin's method, and our own script averages over energy, so counts and shares are approximate.", "A shell's centre is the mean energy of the middle 80% of its filled states, over all its element's atoms, and its marks are the means around their 10% and 90% points. Its count includes its share of the bonds, so a formally empty shell has one too.", "Energies are from the Fermi level, and states are counted down to −12 eV, or −17 for Y 4d and V 3d. A shell may have gaps between its marks, so its centre is a mean and needn't be a level. Weight in a distant band can pull a mark far out, and the centre too.", "Densities of states are of both spins, and are converged to about 5%, except beside narrow peaks and in dips. Those at the Fermi level are averaged over about 0.1 eV, so beside a steep edge they take in its tail.", "The rest of the states lies in shells that aren't named, such as most elements' outer s, or in no orbital, as between the atoms. Most metals' empty p shells aren't projected on, so their neighbours' counts and shares take in part of that weight.", "The d shell of Y is wide enough to take in part of the neighbours' states, so its weight in the filled states and at the Fermi level can be too high."], "values": {"filled_shells": {"Y 4d": {"electrons_per_atom": 2.2, "centre_eV": -2.09, "lower_mark_eV": -3.8, "upper_mark_eV": -0.5}, "V 3d": {"electrons_per_atom": 3.7, "centre_eV": -2.24, "lower_mark_eV": -3.7, "upper_mark_eV": -0.6}, "Ru 4d": {"electrons_per_atom": 7.4, "centre_eV": -2.26, "lower_mark_eV": -3.8, "upper_mark_eV": -0.6}}, "states_at_the_fermi_level_per_eV_per_atom": 0.64, "mean_states_per_eV_per_atom_in_ranges_from_the_fermi_level": {"−1.5 to 0 eV": 1.09, "−0.3 to 0 eV": 0.84, "0 to 0.3 eV": 0.73, "0 to 1.5 eV": 0.76}, "shares_at_the_fermi_level_percent": {"Ru 4d": 65, "V 3d": 14, "Y 4d": 13, "the rest": 8}, "states_at_the_fermi_level_per_eV_per_atom_of_its_element": {"Y 4d": 0.25, "V 3d": 0.53, "Ru 4d": 0.83}}, "structure": {"cell": {"a": 5.624, "c": 7.687}, "sites": [["Y", "4f", "1/3", "2/3", 0.0578], ["V", "2a", 0, 0, 0], ["Ru", "6h", 0.8342, 0.6684, 0.25]], "relaxed_in": "r²SCAN", "starting_structure": "a guess, made by putting other elements into another crystal's structure, and relaxing or resizing it with learned potentials"}, "ground_state": {"method": "r²SCAN", "program": "our DFT code", "energy_above_hull_meV_per_atom": 0, "magnetic_order": "none"}, "notes_on_the_results": {"notes": ["Within 1.5 eV of the Fermi level the density of states, per eV and atom and averaged over about 0.1 eV, is highest (1.28) at the lower end of that range. Within 1.5 eV of the Fermi level it is lowest (0.55) at +1.35 eV."]}, "run_times": {"this_property": ["Our DFT code, r²SCAN single point with density of states (12 atoms, 245 k-points, 1,764-point k-mesh for the density of states): 17 s on 16 vCPUs (AMD EPYC)."]}}